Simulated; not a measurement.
{"series": "On bare amorphous HfO₂, a reagent hands one F to one Hf atom, while the rest of it bonds to an O atom", "what_changes": "the reagent", "about": "These values are gathered from the members' own records, and the series may have further members that aren't given here. A pair of members is compared in the methods that have both. The methods disagree on it if two put it in opposite orders, each by more than any stated margin, and it's otherwise too close to tell if one is within that margin. Signs are counted likewise. A percentage is null where the mean size is within the margin. Agreement between methods doesn't show that they're right.", "quantities": [{"quantity": "the barrier from the lowest earlier minimum on the surface to the saddle, in eV", "methods_and_checks": ["A model of a step in thermal atomic layer etching. Materials and reagents are varied systematically, so this pair needn't be a known or workable etch. A star marks what is bound to the surface. Each gas is the one written molecule, though some would condense or form dimers, as those of Al and Ga do strongly. Plane-wave PAW DFT on slabs in the DFT code, with no zero-point terms. A learned potential proposed the structures, r²SCAN+rVV10 converged them, and any other method is a single point on those. This sort of step hasn't been checked against measurements on surfaces. RPBE has no dispersion term, so can put a state that dispersion binds, as it does a large adsorbed molecule, far too high. The methods' agreement is therefore also counted without it. A search with twice the effort and another seed led DFT to a highest saddle or a product over 0.1 eV lower in 8 of 28 repeated cases (by up to 1.19 eV), and to another sort of outcome in 3. On bare oxides alone, it found a lower one in 4 of 7. Products in which the halogen has also taken the site of one of the surface's O weren't sought, so the series leave out the few that turned up. "], "members": [{"member": "BF₃", "note": "O* + BF₃ → O–BF₂* + F*. B goes to a bridging O that isn't bonded to that Hf atom. A path with no barrier was found."}, {"member": "CF₄", "note": "O* + CF₄ → O–CF₃* + F*. C goes to a bridging O of the same Hf atom. Its own record lists a doubt.", "r²SCAN+rVV10": 1.66, "HSE06-D3(BJ)": 1.92, "rev-vdW-DF2": 1.51, "RPBE": 1.63, "ωB97M-V": 1.87}, {"member": "COF₂", "note": "O* + COF₂ → O–COF* + F*. C goes to a bridging O that isn't bonded to that Hf atom. The C–O bond forms before the path's start. Any barrier on the way into that adduct is unknown. Its own record lists a doubt.", "r²SCAN+rVV10": 0.03, "HSE06-D3(BJ)": 0.09, "rev-vdW-DF2": 0.05, "RPBE": 0.13, "ωB97M-V": 0.04}, {"member": "MoF₆", "note": "O* + MoF₆ → O–MoF₅* + F*. Mo goes to a bridging O that isn't bonded to that Hf atom. Another pose relaxed to a reacted state, so there may be an easier way. The Mo–O bond is already made at the path's start, and its forming may have a barrier. Its path's highest saddle is another motion's."}, {"member": "NbF₅", "note": "O* + NbF₅ → O–NbF₄* + F*. Nb goes to a bridging O that isn't bonded to that Hf atom. The Nb–O bond is already made at the path's start, and its forming may have a barrier. Its own record lists a doubt. DFT also found a path with no barrier, whose end or products lie higher.", "r²SCAN+rVV10": 0.25, "HSE06-D3(BJ)": 0.33, "rev-vdW-DF2": 0.3, "RPBE": 0.61, "ωB97M-V": 0.16}, {"member": "SF₄", "note": "O* + SF₄ → O–SF₃* + F*. S goes to a bridging O that isn't bonded to that Hf atom. A path with no barrier was found."}, {"member": "SiF₄", "note": "O* + SiF₄ → O–SiF₃* + F*. Si goes to a bridging O that isn't bonded to that Hf atom. A path with no barrier was found."}, {"member": "TiF₄", "note": "O* + TiF₄ → O–TiF₃* + F*. Ti goes to a bridging O of the same Hf atom. The Ti–O bond is already made at the path's start, and its forming may have a barrier. No path was converged up to one of its minima, so a higher saddle may lie there. Its own record lists a doubt.", "r²SCAN+rVV10": 0.9, "HSE06-D3(BJ)": 0.93, "rev-vdW-DF2": 0.89, "RPBE": 0.83, "ωB97M-V": 1.03}], "agreement": {"margin": 0.03, "all methods but RPBE": {"on_each_member's_sign": {"agree": 3, "disagree": 0, "too_close_to_tell": 1}, "on_each_pair's_order": {"agree": 6, "disagree": 0}}, "all methods": {"on_each_member's_sign": {"agree": 3, "disagree": 0, "too_close_to_tell": 1}, "on_each_pair's_order": {"agree": 6, "disagree": 0}}, "HSE06-D3(BJ) against r²SCAN+rVV10": {"on_each_member's_sign": {"agree": 3, "disagree": 0, "too_close_to_tell": 1}, "on_each_pair's_order": {"agree": 6, "disagree": 0}, "mean_difference": 0.108, "mean_absolute_difference_as_percent_of_the_mean_size": 15.1, "mean_absolute_difference_in_changes_between_members_as_percent_of_their_mean_size": 12.8}, "rev-vdW-DF2 against r²SCAN+rVV10": {"on_each_member's_sign": {"agree": 3, "disagree": 0, "too_close_to_tell": 1}, "on_each_pair's_order": {"agree": 6, "disagree": 0}, "mean_difference": -0.0225, "mean_absolute_difference_as_percent_of_the_mean_size": 8.1, "mean_absolute_difference_in_changes_between_members_as_percent_of_their_mean_size": 11.4}, "ωB97M-V against r²SCAN+rVV10": {"on_each_member's_sign": {"agree": 3, "disagree": 0, "too_close_to_tell": 1}, "on_each_pair's_order": {"agree": 6, "disagree": 0}, "mean_difference": 0.065, "mean_absolute_difference_as_percent_of_the_mean_size": 15.5, "mean_absolute_difference_in_changes_between_members_as_percent_of_their_mean_size": 18.4}, "RPBE against r²SCAN+rVV10": {"on_each_member's_sign": {"agree": 3, "disagree": 0, "too_close_to_tell": 1}, "on_each_pair's_order": {"agree": 6, "disagree": 0}, "mean_difference": 0.09, "mean_absolute_difference_as_percent_of_the_mean_size": 19.7, "mean_absolute_difference_in_changes_between_members_as_percent_of_their_mean_size": 25.6}}}, {"quantity": "the largest rise on the whole way from the reactants to the products, any desorption included, in eV", "methods_and_checks": ["A model of a step in thermal atomic layer etching. Materials and reagents are varied systematically, so this pair needn't be a known or workable etch. A star marks what is bound to the surface. Each gas is the one written molecule, though some would condense or form dimers, as those of Al and Ga do strongly. Plane-wave PAW DFT on slabs in the DFT code, with no zero-point terms. A learned potential proposed the structures, r²SCAN+rVV10 converged them, and any other method is a single point on those. This sort of step hasn't been checked against measurements on surfaces. RPBE has no dispersion term, so can put a state that dispersion binds, as it does a large adsorbed molecule, far too high. The methods' agreement is therefore also counted without it. A search with twice the effort and another seed led DFT to a highest saddle or a product over 0.1 eV lower in 8 of 28 repeated cases (by up to 1.19 eV), and to another sort of outcome in 3. On bare oxides alone, it found a lower one in 4 of 7. Products in which the halogen has also taken the site of one of the surface's O weren't sought, so the series leave out the few that turned up. "], "members": [{"member": "BF₃", "note": "O* + BF₃ → O–BF₂* + F*. B goes to a bridging O that isn't bonded to that Hf atom. A path with no barrier was found. The rise from the adsorbed complex is unknown."}, {"member": "CF₄", "note": "O* + CF₄ → O–CF₃* + F*. C goes to a bridging O of the same Hf atom. Its own record lists a doubt.", "r²SCAN+rVV10": 1.66, "HSE06-D3(BJ)": 1.92, "rev-vdW-DF2": 1.51, "RPBE": 1.9, "ωB97M-V": 1.87}, {"member": "COF₂", "note": "O* + COF₂ → O–COF* + F*. C goes to a bridging O that isn't bonded to that Hf atom. The C–O bond forms before the path's start. Any barrier on the way into that adduct is unknown. Its own record lists a doubt.", "r²SCAN+rVV10": 0.03, "HSE06-D3(BJ)": 0.09, "rev-vdW-DF2": 0.05, "RPBE": 0.13, "ωB97M-V": 0.04}, {"member": "MoF₆", "note": "O* + MoF₆ → O–MoF₅* + F*. Mo goes to a bridging O that isn't bonded to that Hf atom. Another pose relaxed to a reacted state, so there may be an easier way. The Mo–O bond is already made at the path's start, and its forming may have a barrier. Its path's highest saddle is another motion's."}, {"member": "NbF₅", "note": "O* + NbF₅ → O–NbF₄* + F*. Nb goes to a bridging O that isn't bonded to that Hf atom. The Nb–O bond is already made at the path's start, and its forming may have a barrier. Its own record lists a doubt. DFT also found a path with no barrier, whose end or products lie higher.", "r²SCAN+rVV10": 0.25, "HSE06-D3(BJ)": 0.33, "rev-vdW-DF2": 0.3, "RPBE": 0.61, "ωB97M-V": 0.16}, {"member": "SF₄", "note": "O* + SF₄ → O–SF₃* + F*. S goes to a bridging O that isn't bonded to that Hf atom. No saddle was found on its path. Its own record lists a doubt.", "r²SCAN+rVV10": 0.0}, {"member": "SiF₄", "note": "O* + SiF₄ → O–SiF₃* + F*. Si goes to a bridging O that isn't bonded to that Hf atom. A path with no barrier was found. The rise from the adsorbed complex is unknown."}, {"member": "TiF₄", "note": "O* + TiF₄ → O–TiF₃* + F*. Ti goes to a bridging O of the same Hf atom. The Ti–O bond is already made at the path's start, and its forming may have a barrier. No path was converged up to one of its minima, so a higher saddle may lie there. Its own record lists a doubt.", "r²SCAN+rVV10": 0.9, "HSE06-D3(BJ)": 0.93, "rev-vdW-DF2": 0.89, "RPBE": 0.83, "ωB97M-V": 1.03}], "agreement": {"margin": 0.03, "all methods but RPBE": {"on_each_member's_sign": {"agree": 3, "disagree": 0, "too_close_to_tell": 1}, "on_each_pair's_order": {"agree": 6, "disagree": 0}}, "all methods": {"on_each_member's_sign": {"agree": 3, "disagree": 0, "too_close_to_tell": 1}, "on_each_pair's_order": {"agree": 6, "disagree": 0}}, "HSE06-D3(BJ) against r²SCAN+rVV10": {"on_each_member's_sign": {"agree": 3, "disagree": 0, "too_close_to_tell": 1}, "on_each_pair's_order": {"agree": 6, "disagree": 0}, "mean_difference": 0.108, "mean_absolute_difference_as_percent_of_the_mean_size": 15.1, "mean_absolute_difference_in_changes_between_members_as_percent_of_their_mean_size": 12.8}, "rev-vdW-DF2 against r²SCAN+rVV10": {"on_each_member's_sign": {"agree": 3, "disagree": 0, "too_close_to_tell": 1}, "on_each_pair's_order": {"agree": 6, "disagree": 0}, "mean_difference": -0.0225, "mean_absolute_difference_as_percent_of_the_mean_size": 8.1, "mean_absolute_difference_in_changes_between_members_as_percent_of_their_mean_size": 11.4}, "ωB97M-V against r²SCAN+rVV10": {"on_each_member's_sign": {"agree": 3, "disagree": 0, "too_close_to_tell": 1}, "on_each_pair's_order": {"agree": 6, "disagree": 0}, "mean_difference": 0.065, "mean_absolute_difference_as_percent_of_the_mean_size": 15.5, "mean_absolute_difference_in_changes_between_members_as_percent_of_their_mean_size": 18.4}, "RPBE against r²SCAN+rVV10": {"on_each_member's_sign": {"agree": 3, "disagree": 0, "too_close_to_tell": 1}, "on_each_pair's_order": {"agree": 6, "disagree": 0}, "mean_difference": 0.157, "mean_absolute_difference_as_percent_of_the_mean_size": 27.1, "mean_absolute_difference_in_changes_between_members_as_percent_of_their_mean_size": 25.8}}}, {"quantity": "the saddle's energy from the gas, in eV", "methods_and_checks": ["A model of a step in thermal atomic layer etching. Materials and reagents are varied systematically, so this pair needn't be a known or workable etch. A star marks what is bound to the surface. Each gas is the one written molecule, though some would condense or form dimers, as those of Al and Ga do strongly. Plane-wave PAW DFT on slabs in the DFT code, with no zero-point terms. A learned potential proposed the structures, r²SCAN+rVV10 converged them, and any other method is a single point on those. This sort of step hasn't been checked against measurements on surfaces. RPBE has no dispersion term, so can put a state that dispersion binds, as it does a large adsorbed molecule, far too high. The methods' agreement is therefore also counted without it. A search with twice the effort and another seed led DFT to a highest saddle or a product over 0.1 eV lower in 8 of 28 repeated cases (by up to 1.19 eV), and to another sort of outcome in 3. On bare oxides alone, it found a lower one in 4 of 7. Products in which the halogen has also taken the site of one of the surface's O weren't sought, so the series leave out the few that turned up. "], "members": [{"member": "BF₃", "note": "O* + BF₃ → O–BF₂* + F*. B goes to a bridging O that isn't bonded to that Hf atom. A path with no barrier was found."}, {"member": "CF₄", "note": "O* + CF₄ → O–CF₃* + F*. C goes to a bridging O of the same Hf atom. Its own record lists a doubt.", "r²SCAN+rVV10": 1.16, "HSE06-D3(BJ)": 1.58, "rev-vdW-DF2": 1.21, "RPBE": 1.9, "ωB97M-V": 1.39}, {"member": "COF₂", "note": "O* + COF₂ → O–COF* + F*. C goes to a bridging O that isn't bonded to that Hf atom. The C–O bond forms before the path's start. Any barrier on the way into that adduct is unknown. Its own record lists a doubt.", "r²SCAN+rVV10": -2.19, "HSE06-D3(BJ)": -2.06, "rev-vdW-DF2": -1.79, "RPBE": -0.83, "ωB97M-V": -2.2}, {"member": "MoF₆", "note": "O* + MoF₆ → O–MoF₅* + F*. Mo goes to a bridging O that isn't bonded to that Hf atom. Another pose relaxed to a reacted state, so there may be an easier way. The Mo–O bond is already made at the path's start, and its forming may have a barrier. Its path's highest saddle is another motion's."}, {"member": "NbF₅", "note": "O* + NbF₅ → O–NbF₄* + F*. Nb goes to a bridging O that isn't bonded to that Hf atom. The Nb–O bond is already made at the path's start, and its forming may have a barrier. Its own record lists a doubt. DFT also found a path with no barrier, whose end or products lie higher.", "r²SCAN+rVV10": -3.33, "HSE06-D3(BJ)": -3.19, "rev-vdW-DF2": -2.69, "RPBE": -1.06, "ωB97M-V": -3.45}, {"member": "SF₄", "note": "O* + SF₄ → O–SF₃* + F*. S goes to a bridging O that isn't bonded to that Hf atom. A path with no barrier was found."}, {"member": "SiF₄", "note": "O* + SiF₄ → O–SiF₃* + F*. Si goes to a bridging O that isn't bonded to that Hf atom. A path with no barrier was found."}, {"member": "TiF₄", "note": "O* + TiF₄ → O–TiF₃* + F*. Ti goes to a bridging O of the same Hf atom. The Ti–O bond is already made at the path's start, and its forming may have a barrier. No path was converged up to one of its minima, so a higher saddle may lie there. Its own record lists a doubt.", "r²SCAN+rVV10": -2.4, "HSE06-D3(BJ)": -2.32, "rev-vdW-DF2": -1.84, "RPBE": -0.73, "ωB97M-V": -2.3}], "agreement": {"margin": 0.03, "all methods but RPBE": {"on_each_member's_sign": {"agree": 4, "disagree": 0}, "on_each_pair's_order": {"agree": 6, "disagree": 0}}, "all methods": {"on_each_member's_sign": {"agree": 4, "disagree": 0}, "on_each_pair's_order": {"agree": 5, "disagree": 1}}, "HSE06-D3(BJ) against r²SCAN+rVV10": {"on_each_member's_sign": {"agree": 4, "disagree": 0}, "on_each_pair's_order": {"agree": 6, "disagree": 0}, "mean_difference": 0.193, "mean_absolute_difference_as_percent_of_the_mean_size": 8.5, "mean_absolute_difference_in_changes_between_members_as_percent_of_their_mean_size": 7.5}, "rev-vdW-DF2 against r²SCAN+rVV10": {"on_each_member's_sign": {"agree": 4, "disagree": 0}, "on_each_pair's_order": {"agree": 6, "disagree": 0}, "mean_difference": 0.412, "mean_absolute_difference_as_percent_of_the_mean_size": 18.2, "mean_absolute_difference_in_changes_between_members_as_percent_of_their_mean_size": 14.1}, "ωB97M-V against r²SCAN+rVV10": {"on_each_member's_sign": {"agree": 4, "disagree": 0}, "on_each_pair's_order": {"agree": 6, "disagree": 0}, "mean_difference": 0.05, "mean_absolute_difference_as_percent_of_the_mean_size": 5.1, "mean_absolute_difference_in_changes_between_members_as_percent_of_their_mean_size": 8.5}, "RPBE against r²SCAN+rVV10": {"on_each_member's_sign": {"agree": 4, "disagree": 0}, "on_each_pair's_order": {"agree": 5, "disagree": 1}, "mean_difference": 1.51, "mean_absolute_difference_as_percent_of_the_mean_size": 66.5, "mean_absolute_difference_in_changes_between_members_as_percent_of_their_mean_size": 35.8}}}, {"quantity": "the adsorption energy, in eV", "methods_and_checks": ["A model of a step in thermal atomic layer etching. Materials and reagents are varied systematically, so this pair needn't be a known or workable etch. A star marks what is bound to the surface. Each gas is the one written molecule, though some would condense or form dimers, as those of Al and Ga do strongly. Plane-wave PAW DFT on slabs in the DFT code, with no zero-point terms. A learned potential proposed the structures, r²SCAN+rVV10 converged them, and any other method is a single point on those. This sort of step hasn't been checked against measurements on surfaces. RPBE has no dispersion term, so can put a state that dispersion binds, as it does a large adsorbed molecule, far too high. The methods' agreement is therefore also counted without it. A search with twice the effort and another seed led DFT to a highest saddle or a product over 0.1 eV lower in 8 of 28 repeated cases (by up to 1.19 eV), and to another sort of outcome in 3. On bare oxides alone, it found a lower one in 4 of 7. Products in which the halogen has also taken the site of one of the surface's O weren't sought, so the series leave out the few that turned up. "], "members": [{"member": "BF₃", "note": "O* + BF₃ → O–BF₂* + F*. The gas is bound as an adduct, by its B to the surface's O. A ligand has all but passed to the surface. Its own record lists a doubt.", "r²SCAN+rVV10": -2.42, "HSE06-D3(BJ)": -2.31, "rev-vdW-DF2": -2.05, "RPBE": -1.29, "ωB97M-V": -2.44}, {"member": "CF₄", "note": "O* + CF₄ → O–CF₃* + F*. Its own record lists a doubt.", "r²SCAN+rVV10": -0.5, "HSE06-D3(BJ)": -0.34, "rev-vdW-DF2": -0.3, "RPBE": 0.27, "ωB97M-V": -0.48}, {"member": "COF₂", "note": "O* + COF₂ → O–COF* + F*. The gas is bound as an adduct, by its C to the surface's O. Its own record lists a doubt.", "r²SCAN+rVV10": -2.22, "HSE06-D3(BJ)": -2.15, "rev-vdW-DF2": -1.84, "RPBE": -0.95, "ωB97M-V": -2.25}, {"member": "MoF₆", "note": "O* + MoF₆ → O–MoF₅* + F*. The gas is bound as an adduct, by its Mo to the surface's O. A ligand has all but passed to the surface. Its own record lists a doubt.", "r²SCAN+rVV10": -2.96, "HSE06-D3(BJ)": -2.9, "rev-vdW-DF2": -2.38, "RPBE": -1.25, "ωB97M-V": -2.98}, {"member": "NbF₅", "note": "O* + NbF₅ → O–NbF₄* + F*. The gas is bound as an adduct, by its Nb to the surface's O. A ligand has all but passed to the surface. Its own record lists a doubt.", "r²SCAN+rVV10": -3.59, "HSE06-D3(BJ)": -3.52, "rev-vdW-DF2": -2.98, "RPBE": -1.67, "ωB97M-V": -3.61}, {"member": "SiF₄", "note": "O* + SiF₄ → O–SiF₃* + F*. The gas is bound as an adduct, by its Si to the surface's O. A ligand has all but passed to the surface. Its own record lists a doubt.", "r²SCAN+rVV10": -2.43, "HSE06-D3(BJ)": -2.37, "rev-vdW-DF2": -2.02, "RPBE": -1.09, "ωB97M-V": -2.49}, {"member": "TiF₄", "note": "O* + TiF₄ → O–TiF₃* + F*. The gas is bound as an adduct, by its Ti to the surface's O. A ligand has all but passed to the surface. Its own record lists a doubt.", "r²SCAN+rVV10": -3.3, "HSE06-D3(BJ)": -3.25, "rev-vdW-DF2": -2.72, "RPBE": -1.56, "ωB97M-V": -3.33}], "agreement": {"margin": 0.03, "all methods but RPBE": {"on_each_member's_sign": {"agree": 7, "disagree": 0}, "on_each_pair's_order": {"agree": 20, "disagree": 0, "too_close_to_tell": 1}}, "all methods": {"on_each_member's_sign": {"agree": 6, "disagree": 1}, "on_each_pair's_order": {"agree": 19, "disagree": 2}}, "HSE06-D3(BJ) against r²SCAN+rVV10": {"on_each_member's_sign": {"agree": 7, "disagree": 0}, "on_each_pair's_order": {"agree": 20, "disagree": 0, "too_close_to_tell": 1}, "mean_difference": 0.0829, "mean_absolute_difference_as_percent_of_the_mean_size": 3.3, "mean_absolute_difference_in_changes_between_members_as_percent_of_their_mean_size": 3.7}, "rev-vdW-DF2 against r²SCAN+rVV10": {"on_each_member's_sign": {"agree": 7, "disagree": 0}, "on_each_pair's_order": {"agree": 20, "disagree": 0, "too_close_to_tell": 1}, "mean_difference": 0.447, "mean_absolute_difference_as_percent_of_the_mean_size": 18.0, "mean_absolute_difference_in_changes_between_members_as_percent_of_their_mean_size": 15.5}, "ωB97M-V against r²SCAN+rVV10": {"on_each_member's_sign": {"agree": 7, "disagree": 0}, "on_each_pair's_order": {"agree": 20, "disagree": 0, "too_close_to_tell": 1}, "mean_difference": -0.0229, "mean_absolute_difference_as_percent_of_the_mean_size": 1.1, "mean_absolute_difference_in_changes_between_members_as_percent_of_their_mean_size": 2.3}, "RPBE against r²SCAN+rVV10": {"on_each_member's_sign": {"agree": 6, "disagree": 1}, "on_each_pair's_order": {"agree": 19, "disagree": 1, "too_close_to_tell": 1}, "mean_difference": 1.41, "mean_absolute_difference_as_percent_of_the_mean_size": 56.7, "mean_absolute_difference_in_changes_between_members_as_percent_of_their_mean_size": 42.7}}}, {"quantity": "the reaction energy, in eV", "methods_and_checks": ["A model of a step in thermal atomic layer etching. Materials and reagents are varied systematically, so this pair needn't be a known or workable etch. A star marks what is bound to the surface. Each gas is the one written molecule, though some would condense or form dimers, as those of Al and Ga do strongly. Plane-wave PAW DFT on slabs in the DFT code, with no zero-point terms. A learned potential proposed the structures, r²SCAN+rVV10 converged them, and any other method is a single point on those. This sort of step hasn't been checked against measurements on surfaces. RPBE has no dispersion term, so can put a state that dispersion binds, as it does a large adsorbed molecule, far too high. The methods' agreement is therefore also counted without it. A search with twice the effort and another seed led DFT to a highest saddle or a product over 0.1 eV lower in 8 of 28 repeated cases (by up to 1.19 eV), and to another sort of outcome in 3. On bare oxides alone, it found a lower one in 4 of 7. Products in which the halogen has also taken the site of one of the surface's O weren't sought, so the series leave out the few that turned up. "], "members": [{"member": "BF₃", "note": "O* + BF₃ → O–BF₂* + F*. It's to the lowest product that was found, and not the path's own. Its own record lists a doubt.", "r²SCAN+rVV10": -3.52, "HSE06-D3(BJ)": -3.45, "rev-vdW-DF2": -3.04, "RPBE": -2.01, "ωB97M-V": -3.58}, {"member": "CF₄", "note": "O* + CF₄ → O–CF₃* + F*. It's to the lowest product that was found, and not the path's own. Its own record lists a doubt.", "r²SCAN+rVV10": -2.98, "HSE06-D3(BJ)": -2.88, "rev-vdW-DF2": -2.66, "RPBE": -1.9, "ωB97M-V": -3.03}, {"member": "COF₂", "note": "O* + COF₂ → O–COF* + F*. It's to the lowest product that was found, and not the path's own. Its own record lists a doubt.", "r²SCAN+rVV10": -3.92, "HSE06-D3(BJ)": -3.84, "rev-vdW-DF2": -3.5, "RPBE": -2.65, "ωB97M-V": -3.94}, {"member": "MoF₆", "note": "O* + MoF₆ → O–MoF₅* + F*. HSE06-D3(BJ) is less sure here. It's to the lowest product that was found, and not the path's own. Its own record lists a doubt.", "r²SCAN+rVV10": -3.57, "HSE06-D3(BJ)": -3.59, "rev-vdW-DF2": -3.02, "RPBE": -1.81}, {"member": "NbF₅", "note": "O* + NbF₅ → O–NbF₄* + F*. Its own record lists a doubt.", "r²SCAN+rVV10": -3.46, "HSE06-D3(BJ)": -3.43, "rev-vdW-DF2": -2.89, "RPBE": -1.45, "ωB97M-V": -3.57}, {"member": "SF₄", "note": "O* + SF₄ → O–SF₃* + F*. It's to the lowest product that was found, and not the path's own. In that product the ligand is mainly on another metal atom than the reacting one. Its own record lists a doubt.", "r²SCAN+rVV10": -3.17, "HSE06-D3(BJ)": -3.01, "rev-vdW-DF2": -2.78, "RPBE": -1.73, "ωB97M-V": -3.14}, {"member": "SiF₄", "note": "O* + SiF₄ → O–SiF₃* + F*. It's to the lowest product that was found, and not the path's own. Its own record lists a doubt.", "r²SCAN+rVV10": -3.0, "HSE06-D3(BJ)": -2.97, "rev-vdW-DF2": -2.56, "RPBE": -1.55, "ωB97M-V": -3.07}, {"member": "TiF₄", "note": "O* + TiF₄ → O–TiF₃* + F*. It's to the lowest product that was found, and not the path's own. Its own record lists a doubt.", "r²SCAN+rVV10": -3.62, "HSE06-D3(BJ)": -3.63, "rev-vdW-DF2": -3.04, "RPBE": -1.99, "ωB97M-V": -3.6}], "agreement": {"margin": 0.03, "all methods but RPBE": {"on_each_member's_sign": {"agree": 8, "disagree": 0}, "on_each_pair's_order": {"agree": 22, "disagree": 1, "too_close_to_tell": 5}}, "all methods": {"on_each_member's_sign": {"agree": 8, "disagree": 0}, "on_each_pair's_order": {"agree": 17, "disagree": 7, "too_close_to_tell": 4}}, "HSE06-D3(BJ) against r²SCAN+rVV10": {"on_each_member's_sign": {"agree": 8, "disagree": 0}, "on_each_pair's_order": {"agree": 26, "disagree": 0, "too_close_to_tell": 2}, "mean_difference": 0.055, "mean_absolute_difference_as_percent_of_the_mean_size": 1.8, "mean_absolute_difference_in_changes_between_members_as_percent_of_their_mean_size": 18.3}, "rev-vdW-DF2 against r²SCAN+rVV10": {"on_each_member's_sign": {"agree": 8, "disagree": 0}, "on_each_pair's_order": {"agree": 24, "disagree": 0, "too_close_to_tell": 4}, "mean_difference": 0.469, "mean_absolute_difference_as_percent_of_the_mean_size": 13.8, "mean_absolute_difference_in_changes_between_members_as_percent_of_their_mean_size": 28.8}, "ωB97M-V against r²SCAN+rVV10": {"on_each_member's_sign": {"agree": 7, "disagree": 0}, "on_each_pair's_order": {"agree": 17, "disagree": 0, "too_close_to_tell": 4}, "mean_difference": -0.0371, "mean_absolute_difference_as_percent_of_the_mean_size": 1.5, "mean_absolute_difference_in_changes_between_members_as_percent_of_their_mean_size": 14.5}, "RPBE against r²SCAN+rVV10": {"on_each_member's_sign": {"agree": 8, "disagree": 0}, "on_each_pair's_order": {"agree": 20, "disagree": 6, "too_close_to_tell": 2}, "mean_difference": 1.52, "mean_absolute_difference_as_percent_of_the_mean_size": 44.6, "mean_absolute_difference_in_changes_between_members_as_percent_of_their_mean_size": 87.7}}}]}